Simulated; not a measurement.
{"reaction": "GeCl(OH)3 + H2O → Ge(OH)4 + HCl", "what": "Protolysis in the gas: the OH of H2O takes the place of Cl on Ge, and that leaves with its H.", "about": "One reaction of two uncharged molecules in the gas. The first is a precursor for atomic layer or chemical vapour deposition, a fragment of one or the product of its earlier exchanges, and the other a co-reactant, etchant, by-product or radical that it may meet. Such reactions run where doses overlap, and are only analogues of those on a surface. The reaction was listed by rule, so the same pair may react faster in another way, and its molecules may never have been made. Each is taken as a monomer, though some, such as BH3 and many of Al's, dimerise. Formulas show which atoms are joined, and no multiple bonds.", "method": {"program": "PySCF 2.15.1, in Gaussian basis sets with density fitting. Elements beyond Kr have scalar-relativistic core potentials, and lighter ones no relativity.", "search": "The learned potential OrbMol-v2 searched each molecule's shapes, conformers and spins. It sought the path from random guesses with the bonds half made, and by drawing the free molecules together, and followed each saddle down on both sides. Isomers of one complex are taken to interconvert freely.", "structures": "The lowest few forms of each molecule and the lowest path's saddles were relaxed in ωB97X-D3(BJ), in def2-TZVP with def2-SVP on C and H. So were that path's intermediates, and the reactants' complex and the deepest one where the potential binds them by over 34 kJ/mol, in one whole spin. That functional also gave the harmonic vibrations (by finite differences), the dipoles, the Mayer bond orders and the Hirshfeld charges, whose free atoms are spherical, spin-restricted Hartree–Fock ones.", "energies": "Single points on those structures in def2-TZVPD, with no counterpoise correction. ωB97M-V is the main method, and each molecule has the spin that is lowest in it. Open shells are unrestricted, and so is a singlet saddle, pair's complex or molecule with a partly filled d shell, where ωB97X-D3(BJ) finds that lower. Those states were tested for stability only in that functional, from which the others start. The d⁰ molecules of Cr, Ru and Os were tested too, unless a doubt says otherwise, but are taken as open shells only where all four functionals prefer that by 8 kJ/mol or more, since exact exchange favours it. Other singlet molecules are restricted and untested. r²SCAN has no exact exchange, and usually puts barriers too low. Spin–orbit coupling is left out, but for the levels of free O, OH and halogen atoms, which are from separate first-order PBE0 runs in our DFT code.", "CCSD(T)": "On restricted Hartree–Fock orbitals with a frozen core, in def2-TZVPP, plus MP2's change on going to def2-QZVPP. It isn't extrapolated to a complete basis. Transition metals' outer s and p shells, and the d shells of Ga to Br and In to I, are correlated in these valence bases with no counterpoise correction, which overbinds their saddles and complexes (by up to 26 kJ/mol, or 39%, in a few tests in MP2).", "thermal_terms": "Ideal gases at 1 bar, of rigid rotors with unscaled harmonic vibrations, each in one conformer. The entropy of modes under about 100 cm⁻¹ is damped by Grimme's formula. All the methods share these terms.", "rates": "Transition-state theory from the free reactants over each saddle, with Eckart's tunnelling. That is in series with their meeting, as hard spheres 5 Å across, and with the products' parting, by detailed balance with such a meeting (or for a single product, with its falling apart at kT/h). They're forward rates, in the limit of high pressure, with any complex in a steady state. An error of 10 kJ/mol changes one eightfold at 300 °C. The shared entropies' error can be tenfold too, and isn't in the spread."}, "known_errors": ["Against measurements on small molecules, ωB97M-V missed three of our five marks. Its reaction enthalpies are off by 7 kJ/mol on average (8%) in 27 cases with no transition metal, which passed, and by 20 (24%) in 14 with one, which missed. Its 16 rates of abstraction are off threefold on average, which passed. Its 12 other rates are off twentyfold, and their changes between like cases by 106%, which missed. The worst are its only two of transition metals: Ti(NMe2)4 with NH3 is ten million times too slow, for no known reason, and Fe(CO)4 with H2, which changes spin, 20,000 times too fast. Its 20 activation energies are off by 7 kJ/mol (42%), which missed. In that order CCSD(T), which lacks that Ti case, is off by 6%, 16%, elevenfold, eightfold and 21%. Four more cases have no calculated rate. Nearly all the rates are of silanes and germanes, and none is of Mo, W, Ru, Rh or Ir, nor of an exchange between centres, a silylation, an addition to an oxo or a transfer of O.", "In 47 random cases with a rate, most of them small, a separate search from other random starts gave one over ten times higher in 1 (2%), by 300,000 times, and over ten times lower in 2.", "DFT refines only the potential's lowest saddle for a stage, unless that fails. "], "molecules": {"GeCl(OH)3": {"spin": "singlet", "reacting_bonds": ["Ge–Cl 2.12 Å, order 1.07"], "charges_e": ["Ge +0.59"], "dipole_D": 1.67, "symmetry_number": 1}, "H2O": {"spin": "singlet", "reacting_bonds": ["H–O 0.96 Å, order 1.00"], "dipole_D": 2.05, "symmetry_number": 2}, "Ge(OH)4": {"spin": "singlet", "reacting_bonds": ["Ge–O 1.76 Å, order 1.13"], "charges_e": ["Ge +0.64"], "dipole_D": 0.02, "symmetry_number": 2}, "HCl": {"spin": "singlet", "reacting_bonds": ["H–Cl 1.28 Å, order 0.99"], "dipole_D": 1.26, "symmetry_number": 1}}, "reaction_enthalpy_at_298_K_kJ_mol": {"ωB97M-V": 24.1, "PW6B95-D3(BJ)": 26.4, "PBE0-D3(BJ)": 28.9, "r²SCAN-D4": 25.0, "CCSD(T)": 20.5, "range": "8.4 kJ/mol, 34% of their mean size", "signs": "agree"}, "of_which_zero_point_kJ_mol": -4.8, "reaction_entropy_at_298_K_J_mol_K": -20.6, "ωB97M-V_reaction_free_energy_at_1_bar_kJ_mol": {"100 °C": 31.6, "200 °C": 33.4, "300 °C": 35.0, "400 °C": 36.6}, "paths": [{"whole_spin": "singlet", "tries": 300, "path": "The lowest found. A lower one may exist.", "stages": [{"saddle_between": "the reactants' complex and the products' complex, by descents in DFT", "imaginary_mode_cm-1": "107i", "enthalpy_over_the_free_reactants_at_298_K_kJ_mol": {"ωB97M-V": 39.4, "PW6B95-D3(BJ)": 41.4, "PBE0-D3(BJ)": 37.0, "r²SCAN-D4": 30.0, "CCSD(T)": 46.1, "range": "16.1 kJ/mol, 42% of their mean size", "signs": "agree"}, "of_which_zero_point_kJ_mol": 12.6, "entropy_at_298_K_J_mol_K": -178.0, "parting": ["Ge–Cl 2.75 Å, order 0.43", "H–O 1.03 Å, order 0.77"], "forming": ["Ge–O 1.95 Å, order 0.62", "H–Cl 1.89 Å, order 0.25"], "charge_on_the_first_reactants_atoms_e": -0.22, "structure_Å": "O 0.00 0.00 0.00; H -0.37 0.70 0.56; Ge -0.15 0.47 -1.67; O 0.73 -0.74 -2.57; H 1.31 -1.26 -2.00; O -1.58 0.69 -2.64; H -2.08 1.43 -2.27; Cl -1.03 2.82 -0.54; O 1.08 1.94 -2.04; H 1.20 2.10 -2.99; H 0.52 2.68 -1.61"}], "lowest_complexes_found": [{"what": "the reactants' complex", "enthalpy_over_the_free_reactants_at_298_K_kJ_mol": {"ωB97M-V": -32.1, "PW6B95-D3(BJ)": -29.6, "PBE0-D3(BJ)": -33.2, "r²SCAN-D4": -34.2, "range": "4.6 kJ/mol, 14% of their mean size", "signs": "agree"}, "entropy_at_298_K_J_mol_K": -136.3, "parting": ["Ge–Cl 2.12 Å, order 1.07", "H–O 0.97 Å, order 0.97"], "forming": ["Ge–O 3.43 Å, order 0.04", "H–Cl 4.23 Å, order 0.00"], "charge_on_the_first_reactants_atoms_e": -0.05}]}], "rates": {"°C": [100, 200, 300, 400], "log10_rate_constant_cm3_per_molecule_and_s": {"ωB97M-V": [-21.2, -19.9, -19.0, -18.3], "PW6B95-D3(BJ)": [-21.5, -20.1, -19.2, -18.5], "PBE0-D3(BJ)": [-20.9, -19.6, -18.8, -18.1], "r²SCAN-D4": [-19.9, -18.8, -18.1, -17.6], "CCSD(T)": [-22.2, -20.6, -19.6, -18.8], "range": [2.3, 1.8, 1.5, 1.2]}, "ωB97M-V_log10_chance_per_collision": [-12.0, -10.7, -9.8, -9.2], "ωB97M-V_limited_at_300_°C_by": "a saddle", "ωB97M-V_tunnelling_factor_at_the_highest_saddle": [1.0, 1.0, 1.0, 1.0]}, "run_times": ["search over shapes, conformers and spins, with the learned potential OrbMol-v2, 4 runs (2 to 9 atoms): 10 to 29 s each on 4 vCPUs (AMD EPYC, Intel Xeon).", "ωB97X-D3(BJ) relaxations and vibrations, and single points in four functionals, in PySCF, 2 runs (8 to 9 atoms): 146 to 285 s each on 8 vCPUs (AMD EPYC).", "ωB97X-D3(BJ) relaxations and vibrations, and single points in four functionals, in PySCF, 2 runs (2 to 3 atoms): 8 to 18 s each on 4 vCPUs (AMD EPYC).", "search for a reaction's path, with the learned potential OrbMol-v2, 2 runs (11 atoms): 233 to 481 s each on 16 vCPUs (AMD EPYC).", "ωB97X-D3(BJ) saddle search and vibrations, and single points in four functionals, in PySCF (11 atoms): 1,343 s on 8 vCPUs (Intel Xeon).", "ωB97X-D3(BJ) relaxation of a complex, its vibrations, and single points in four functionals, in PySCF (11 atoms): 359 s on 8 vCPUs (AMD EPYC).", "CCSD(T) in a triple-zeta basis, and MP2 in that and a quadruple-zeta one, in PySCF (11 atoms): 906 s on 16 vCPUs (AMD EPYC).", "CCSD(T) in a triple-zeta basis, and MP2 in that and a quadruple-zeta one, in PySCF, 2 runs (8 to 9 atoms): 437 to 457 s each on 8 vCPUs (AMD EPYC).", "CCSD(T) in a triple-zeta basis, and MP2 in that and a quadruple-zeta one, in PySCF, 2 runs (2 to 3 atoms): 4 to 5 s each on 4 vCPUs (AMD EPYC)."]}